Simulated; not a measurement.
{"material": "C2/m Lu₂Si₂O₇(110) on R-3c IrF₃(11-20)", "family": "junctions of semiconductors and insulators", "design": {"substrate": "IrF3", "film": "Lu2Si2O7", "fit": 1}, "method": "One abrupt interface between two stoichiometric slabs in vacuum, at 0 K, with the film strained to the substrate. Indices are on the axes of each space group's standard setting. Each crystal was relaxed beforehand in r²SCAN+rVV10 in VASP. The learned potential PET-MAD ranked its faces and endings, and with D3 chose the arrangement, and but for magnetic metals and some other magnets set the film's thinning and inner displacements and each slab's far face, which DFT holds as they are. r²SCAN+rVV10 in our DFT code (PAW, 480 eV, dipole correction) relaxed up to 6 Å on each side of the interface, and the same atoms of each slab alone, for up to three pairs of endings. The values are those of the pair with the highest work of separation less the cost of its two cuts, which is the potential's less what the bare slabs gain in DFT. Band edges are those of the unstrained bulk crystals in HSE06, plus any spin–orbit shift from r²SCAN in VASP, lined up by the atoms' potentials in each slab's middle, and followed to the interface along any field there.", "check_against_measurements": {"summary": "The valence offsets were compared with published measurements on 103 pairs, whatever face was measured, and the conduction offsets on 40, many of them derived from measured gaps. They were 0.91 and 0.93 eV off (root mean square). Half of the valence offsets were within 0.38 eV, but 19 missed by over 1 eV, and the worst by 3.9 eV. Sorted afterwards, those with a face that is said to be made neutral by a partly filled plane, or with a warning of a field, did no better than predicting no change, and those with a gap of over 6 eV were about 1.2 eV off. The work and the dipole are unchecked. About a fifth of the library was added after this comparison: most of its magnets, ordered alloys and semimetals, every crystal of over 24 atoms, and those with Pr, Nd or a noble gas.", "properties": {"valence offset": {"bar": "missed, with a mean error in a change of 0.92 eV, against a bar of 0.35 and 1.76 for predicting no change", "least_change_taken_as_resolved": "0.95 eV"}, "conduction offset": {"bar": "missed, with a mean error in a change of 0.70 eV, against a bar of 0.35 and 1.42 for predicting no change", "least_change_taken_as_resolved": "0.95 eV"}}}, "known_limit": "Where our DFT code holds a lanthanide's 4f shell in the core, it uses pslibrary's PAW files with an added f projector. That projector was set by agreement with VASP, so a repeat in VASP isn't wholly independent. Our DFT code often warns that a k-mesh, which is shifted off Γ, lacks the crystal's symmetry. For 107 bulk crystals with that warning, the HSE06 gaps were within 0.1 eV of VASP's. Its effect on the slabs is untested.", "warnings": ["The 4f electrons of Lu are held in the core, as for a trivalent atom, by pslibrary's PAW files with an added f projector that was set by agreement with VASP.", "Nothing tests how far the two crystals would react in time, or whether this interface could be grown. Other faces, endings or oxygen contents can give very different values."], "caution": "Some of these results are doubtful; see the notes after them.", "substrate": {"formula": "IrF3", "space_group": "R-3c", "lattice_lengths_A": [4.888, 4.888, 13.604], "face": "(11-20)", "cells_in_the_ending": 1, "outer_planes_before_relaxing": "F, F₂ at 0.8 Å, Ir₂ at 1.7 Å, F₃ at 2.5 Å (the cut goes through a plane of F₃, and leaves it partly filled, with F)", "on_the_relaxed_bare_face": "each element's outermost atom lies at a depth of 0.0 Å for F and 1.4 Å for Ir", "hse06_gap_eV": 3.23, "r2scan_rvv10_gap_without_spin_orbit_coupling_eV": 1.74, "spin_orbit_coupling_included": true, "bare_ionisation_energy_eV": 8.12, "bare_electron_affinity_eV": 4.89}, "film": {"formula": "Lu2Si2O7", "space_group": "C2/m", "lattice_lengths_A": [6.701, 8.735, 4.699], "face": "(110)", "cells_in_the_ending": 1, "outer_planes_before_relaxing": "O₂, Lu at 0.4 Å, Si at 0.9 Å, O at 1.6 Å", "on_the_relaxed_bare_face": "each element's outermost atom lies at a depth of 0.0 Å for O, 0.6 Å for Lu and 0.9 Å for Si", "note": "The lattice lengths are the unstrained crystal's, and the bare levels the strained film's.", "hse06_gap_eV": 6.72, "r2scan_rvv10_gap_without_spin_orbit_coupling_eV": 5.47, "spin_orbit_coupling_included": true, "bare_ionisation_energy_eV": 8.31, "bare_electron_affinity_eV": 1.58}, "fit": "3 cells of Lu₂Si₂O₇(110) on 2 of IrF₃(11-20), with [1-10] along [1-10-1], in 76.8 Å² and 260 atoms; the film is strained by +2.8% and −3.0% in the plane and −0.3% along its normal", "values": {"valence_offset_eV": -1.85, "conduction_offset_eV": 1.65, "work_of_separation_J_per_m2": 2.11, "shortest_distance_across_A": 2.03, "interface_dipole_eV": -1.66, "alignment": "straddling (type I), with the lower conduction edge in IrF₃ and the higher valence edge in IrF₃"}, "standard_errors": {"work_of_separation_J_per_m2": 0.07, "valence_offset_eV": 0.03, "conduction_offset_eV": 0.03, "interface_dipole_eV": 0.08}, "definitions": {"valence_offset_eV": "The film's valence edge less the substrate's.", "conduction_offset_eV": "The film's conduction edge less the substrate's.", "work_of_separation_J_per_m2": "The energy to part the interface into two relaxed slabs, with the film still strained.", "shortest_distance_across_A": "The shortest distance between an atom of the substrate and one of the film.", "interface_dipole_eV": "How far joining raises the film's levels against the substrate's, from where a common vacuum level puts them.", "standard_errors": "Rough allowances for tied endings, a field in a slab, charge in r²SCAN's bands or a semimetal's gap on the k-mesh. They aren't statistical, and leave out the method's own error."}, "search": ["the learned potential PET-MAD, with D3's dispersion, relaxed 32 placings of 3 pairs of endings, and has a work of separation of 2.04 J/m² for this one", "IrF₃ ends, before relaxing and in one cell of its face, in F, F₂ at 0.8 Å, Ir₂ at 1.7 Å, F₃ at 2.5 Å (the cut goes through a plane of F₃, and leaves it partly filled, with F)", "Lu₂Si₂O₇ ends, before relaxing and in one cell of its face, in O₂, Lu at 0.4 Å, Si at 0.9 Å, O at 1.6 Å"], "other_endings": ["in the same DFT with IrF₃ ending in F₃, Ir₂ at 0.9 Å, F₃ at 1.7 Å, F₃ at 2.5 Å, which ranks 0.05 J/m² behind: valence offset −1.90 eV, conduction offset +1.59 eV, dipole −1.83 eV and work of separation 2.25 J/m², with a bare ionisation energy of 8.23 eV for IrF₃ and O–Ir nearest across (its joined cell's furthest atom, of O, moved 1.21 Å; less sure, for states deep in a bare slab's gap and a rearranged joined cell)", "in the same DFT with IrF₃ ending in F₂, F at 0.8 Å, Ir₂ at 1.7 Å, F₃ at 2.5 Å (the cut goes through a plane of F₃, and leaves it partly filled, with F₂), which ranks 0.33 J/m² behind: valence offset −2.02 eV, conduction offset +1.48 eV, dipole −1.82 eV and work of separation 1.88 J/m², with a bare ionisation energy of 8.11 eV for IrF₃ and O–Ir nearest across (its joined cell's furthest atom, of F, moved 2.72 Å; less sure, for states deep in a bare slab's gap, a rearranged joined cell and a rearranged bare slab)", "another pair of endings ties with the first, in this ranking or in the potential's alone, so its values could have come first"], "bonding": "shortest distance across 2.03 Å (O–Ir, the film's atom first); contacts within 1.17 times their covalent radii and 0.7 Å of both atoms' shortest: O–Ir 5.2 per nm² at 2.03–2.11 Å, Lu–F 6.5 per nm² at 2.10–2.45 Å, Si–Ir 1.3 per nm² at 2.71 Å", "structure": {"cell_A": [[5.341, 0.0, 0.0], [1.735, 14.376, 0.0], [0.0, 0.0, 53.76]], "symbols": "F F F Ir Ir F F F F F F Ir Ir F F F F F F Ir Ir F F F F F F Ir Ir F F F F F F Ir Ir F F F F F F Ir Ir F F F F F F Ir Ir F F F F F F Ir Ir F F F F F F Ir Ir F F F F F F Ir Ir F F F F F F Ir Ir F F F F F F Ir Ir F F F F F F Ir Ir F F F F F F Ir Ir F F F F F F Ir Ir F F F F F F Ir Ir F F F O O Lu Si O O O Si Lu O O O O Lu Si O O O Si Lu O O O O Lu Si O O O Si Lu O O O O Lu Si O O O Si Lu O O O O Lu Si O O O Si Lu O O O O Lu Si O O O Si Lu O O O O Lu Si O O O Si Lu O O O O Lu Si O O O Si Lu O O O O Lu Si O O O Si Lu O O O O Lu Si O O O Si Lu O O O O Lu Si O O O Si Lu O O O O Lu Si O O O Si Lu O O", "substrate_atoms": 128, "positions_from_the_learned_potential_A": [[3.54, 1.28, 6.61], [3.41, 5.34, 7.01], [1.03, 0.66, 7.11], [3.51, 7.24, 7.88], [3.09, 3.47, 7.87], [1.35, 4.14, 8.58], [5.24, 6.52, 8.69], [2.75, 1.76, 8.86], [5.46, 1.78, 9.44], [2.53, 6.41, 9.44], [4.01, 4.19, 9.5], [5.76, 3.57, 10.3], [0.86, 7.15, 10.3], [3.63, 0.62, 11.13], [2.15, 2.97, 11.13], [0.69, 5.35, 11.17], [3.34, 5.39, 11.92], [4.84, 2.98, 11.98], [0.95, 0.62, 11.96], [3.54, 7.19, 12.78], [3.1, 3.59, 12.78], [1.37, 4.23, 13.57], [5.27, 6.55, 13.57], [2.89, 1.8, 13.65], [5.56, 1.8, 14.36], [2.6, 6.55, 14.44], [4.04, 4.23, 14.44], [5.77, 3.59, 15.23], [6.21, 7.19, 15.23], [3.61, 0.64, 16.02], [2.16, 2.96, 16.02], [5.99, 5.39, 16.09], [3.32, 5.39, 16.81], [4.84, 2.96, 16.88], [0.94, 0.64, 16.88], [3.54, 7.19, 17.67], [3.1, 3.59, 17.67], [1.37, 4.23, 18.46], [5.27, 6.55, 18.46], [2.89, 1.8, 18.54], [5.56, 1.8, 19.25], [2.6, 6.55, 19.33], [4.04, 4.23, 19.33], [5.77, 3.59, 20.12], [6.21, 7.19, 20.12], [3.62, 0.64, 20.92], [2.16, 2.99, 20.95], [5.97, 5.39, 20.98], [3.25, 5.39, 21.77], [4.8, 3.01, 21.79], [0.99, 0.62, 21.78], [3.45, 7.2, 22.6], [3.05, 3.6, 22.63], [1.31, 4.22, 23.48], [5.21, 6.6, 23.35], [2.93, 1.8, 23.48], [0.35, 1.88, 24.31], [2.35, 6.71, 24.23], [3.93, 4.11, 24.36], [5.69, 3.65, 25.2], [0.08, 0.07, 25.09], [2.04, 3.46, 26.29], [5.31, 5.46, 26.02], [3.68, 0.62, 25.87], [4.41, 8.46, 6.61], [4.27, 12.53, 7.01], [1.89, 7.85, 7.11], [2.64, 0.05, 7.88], [3.95, 10.66, 7.87], [2.21, 11.33, 8.58], [6.11, 13.7, 8.69], [3.62, 8.95, 8.86], [6.32, 8.97, 9.44], [3.39, 13.6, 9.44], [4.88, 11.38, 9.5], [6.63, 10.76, 10.3], [1.73, 14.34, 10.3], [4.49, 7.81, 11.13], [3.01, 10.15, 11.13], [1.56, 12.54, 11.17], [4.21, 12.58, 11.92], [5.71, 10.17, 11.98], [1.82, 7.81, 11.96], [4.41, 14.38, 12.78], [3.97, 10.78, 12.78], [2.24, 11.42, 13.57], [6.14, 13.74, 13.57], [3.75, 8.99, 13.65], [6.43, 8.99, 14.36], [3.47, 13.74, 14.44], [4.91, 11.42, 14.44], [6.64, 10.78, 15.23], [7.08, 14.38, 15.23], [4.48, 7.82, 16.02], [3.03, 10.15, 16.02], [6.86, 12.58, 16.09], [4.19, 12.58, 16.81], [5.7, 10.15, 16.88], [1.81, 7.82, 16.88], [4.41, 14.38, 17.67], [3.97, 10.78, 17.67], [2.24, 11.42, 18.46], [6.14, 13.74, 18.46], [3.75, 8.99, 18.54], [6.43, 8.99, 19.25], [3.47, 13.74, 19.33], [4.91, 11.42, 19.33], [6.64, 10.78, 20.12], [7.08, 14.38, 20.12], [4.47, 7.77, 20.95], [3.04, 10.15, 20.89], [1.55, 12.57, 20.97], [4.28, 12.61, 21.69], [5.75, 10.13, 21.78], [1.77, 7.85, 21.77], [2.74, 0.02, 22.6], [4.01, 10.81, 22.51], [2.31, 11.45, 23.26], [6.27, 13.84, 23.37], [3.67, 9.03, 23.38], [6.17, 8.98, 24.18], [3.59, 13.86, 24.32], [5.0, 11.53, 24.11], [1.35, 10.76, 24.87], [5.8, 7.27, 25.19], [2.9, 9.81, 25.72], [1.97, 12.52, 25.65], [5.6, 10.19, 26.38], [1.77, 6.97, 46.91], [4.39, 9.87, 47.15], [5.48, 8.21, 46.49], [2.93, 6.07, 46.24], [4.03, 7.07, 45.48], [2.29, 5.18, 45.0], [5.87, 8.84, 44.53], [1.81, 9.58, 43.83], [4.42, 7.52, 43.4], [6.08, 6.12, 43.05], [2.59, 8.52, 42.86], [3.46, 6.11, 41.84], [5.48, 8.64, 41.77], [1.68, 7.16, 41.33], [4.37, 5.11, 40.92], [5.52, 5.98, 40.16], [4.03, 9.28, 39.73], [1.96, 7.8, 39.29], [3.12, 8.66, 38.54], [5.8, 6.62, 38.13], [2.0, 5.14, 37.69], [4.02, 7.67, 37.61], [4.85, 5.19, 36.61], [1.52, 7.72, 36.54], [3.06, 6.24, 36.1], [6.33, 8.98, 35.69], [2.14, 9.85, 34.94], [5.41, 8.36, 34.51], [3.35, 6.88, 34.07], [4.5, 7.74, 33.31], [1.85, 5.7, 32.9], [3.96, 9.01, 32.47], [5.4, 6.75, 32.39], [1.52, 9.14, 31.48], [2.78, 6.74, 31.16], [4.43, 5.32, 30.78], [2.26, 8.12, 30.44], [3.47, 8.82, 29.62], [0.97, 7.77, 29.49], [4.92, 5.74, 28.7], [6.0, 6.84, 28.18], [3.92, 9.74, 27.64], [5.24, 7.79, 27.04], [2.03, 6.26, 27.61], [1.19, 2.17, 46.91], [3.81, 5.08, 47.15], [4.9, 3.42, 46.49], [2.35, 1.28, 46.24], [3.45, 2.28, 45.48], [1.71, 0.39, 45.0], [5.29, 4.04, 44.53], [1.23, 4.79, 43.83], [3.84, 2.73, 43.4], [5.5, 1.33, 43.05], [2.01, 3.73, 42.86], [2.89, 1.32, 41.84], [4.9, 3.84, 41.77], [1.1, 2.37, 41.33], [3.79, 0.32, 40.92], [4.94, 1.18, 40.16], [3.45, 4.49, 39.73], [1.38, 3.01, 39.29], [2.54, 3.87, 38.54], [5.22, 1.83, 38.13], [1.42, 0.35, 37.69], [3.44, 2.88, 37.61], [4.27, 0.4, 36.61], [0.95, 2.93, 36.54], [2.48, 1.45, 36.1], [5.75, 4.19, 35.69], [1.56, 5.06, 34.94], [4.83, 3.57, 34.51], [2.77, 2.09, 34.07], [3.92, 2.95, 33.31], [1.27, 0.91, 32.9], [3.38, 4.22, 32.47], [4.82, 1.96, 32.39], [0.94, 4.27, 31.13], [2.28, 1.93, 31.18], [3.86, 0.41, 30.8], [1.81, 3.18, 30.27], [3.07, 3.97, 29.57], [0.97, 2.51, 29.01], [4.11, 1.14, 28.68], [5.33, 1.87, 27.88], [3.35, 4.69, 27.56], [4.75, 3.06, 26.92], [0.79, 0.76, 26.94], [2.35, 11.76, 46.91], [3.24, 0.29, 47.15], [6.06, 13.0, 46.49], [3.51, 10.86, 46.24], [4.61, 11.86, 45.48], [2.86, 9.97, 45.0], [6.45, 13.63, 44.53], [2.39, 14.37, 43.83], [5.0, 12.32, 43.4], [6.65, 10.91, 43.05], [3.17, 13.32, 42.86], [4.04, 10.9, 41.84], [6.06, 13.43, 41.77], [2.26, 11.95, 41.33], [4.94, 9.9, 40.92], [6.09, 10.77, 40.16], [4.61, 14.07, 39.73], [2.54, 12.6, 39.29], [3.7, 13.46, 38.54], [6.38, 11.41, 38.13], [2.58, 9.93, 37.69], [4.59, 12.46, 37.61], [5.43, 9.99, 36.61], [2.1, 12.51, 36.54], [3.64, 11.03, 36.1], [6.91, 13.78, 35.69], [0.98, 0.26, 34.94], [5.99, 13.15, 34.51], [3.93, 11.68, 34.07], [5.08, 12.54, 33.31], [2.42, 10.49, 32.9], [4.54, 13.81, 32.47], [5.98, 11.54, 32.39], [2.06, 13.91, 31.63], [3.34, 11.54, 31.16], [5.0, 10.07, 30.86], [2.77, 12.92, 30.53], [3.9, 13.74, 29.7], [6.71, 12.78, 29.65], [5.49, 10.56, 28.92], [6.44, 11.77, 28.35], [4.4, 14.25, 27.64], [5.49, 12.59, 27.37], [2.57, 11.29, 27.97]], "relaxed_positions_A": [[3.54, 1.28, 6.61], [3.41, 5.34, 7.01], [1.03, 0.66, 7.11], [3.51, 7.24, 7.88], [3.09, 3.47, 7.87], [1.35, 4.14, 8.58], [5.24, 6.52, 8.69], [2.75, 1.76, 8.86], [5.46, 1.78, 9.44], [2.53, 6.41, 9.44], [4.01, 4.19, 9.5], [5.76, 3.57, 10.3], [0.86, 7.15, 10.3], [3.63, 0.62, 11.13], [2.15, 2.97, 11.13], [0.69, 5.35, 11.17], [3.34, 5.39, 11.92], [4.84, 2.98, 11.98], [0.95, 0.62, 11.96], [3.54, 7.19, 12.78], [3.1, 3.59, 12.78], [1.37, 4.23, 13.57], [5.27, 6.55, 13.57], [2.89, 1.8, 13.65], [5.56, 1.8, 14.36], [2.6, 6.55, 14.44], [4.04, 4.23, 14.44], [5.77, 3.59, 15.23], [6.21, 7.19, 15.23], [3.61, 0.64, 16.02], [2.16, 2.96, 16.02], [5.99, 5.39, 16.09], [3.32, 5.39, 16.81], [4.84, 2.96, 16.88], [0.94, 0.64, 16.88], [3.54, 7.19, 17.67], [3.1, 3.59, 17.67], [1.37, 4.23, 18.46], [5.27, 6.55, 18.46], [2.89, 1.8, 18.54], [5.56, 1.8, 19.25], [2.6, 6.55, 19.33], [4.04, 4.23, 19.33], [5.77, 3.59, 20.12], [6.21, 7.19, 20.12], [3.61, 0.63, 20.9], [2.17, 2.98, 20.89], [5.96, 5.39, 20.99], [3.23, 5.39, 21.76], [4.77, 2.99, 21.77], [0.98, 0.62, 21.77], [3.51, 7.19, 22.62], [3.02, 3.58, 22.59], [1.27, 4.17, 23.44], [5.22, 6.75, 23.54], [2.88, 1.78, 23.46], [0.27, 1.86, 24.24], [2.47, 6.46, 24.21], [3.86, 4.07, 24.33], [5.62, 3.61, 25.16], [0.04, 0.06, 25.03], [1.97, 3.55, 26.27], [5.25, 5.4, 25.96], [3.61, 0.58, 25.81], [4.41, 8.46, 6.61], [4.27, 12.53, 7.01], [1.89, 7.85, 7.11], [2.64, 0.05, 7.88], [3.95, 10.66, 7.87], [2.21, 11.33, 8.58], [6.11, 13.7, 8.69], [3.62, 8.95, 8.86], [6.32, 8.97, 9.44], [3.39, 13.6, 9.44], [4.88, 11.38, 9.5], [6.63, 10.76, 10.3], [1.73, 14.34, 10.3], [4.49, 7.81, 11.13], [3.01, 10.15, 11.13], [1.56, 12.54, 11.17], [4.21, 12.58, 11.92], [5.71, 10.17, 11.98], [1.82, 7.81, 11.96], [4.41, 14.38, 12.78], [3.97, 10.78, 12.78], [2.24, 11.42, 13.57], [6.14, 13.74, 13.57], [3.75, 8.99, 13.65], [6.43, 8.99, 14.36], [3.47, 13.74, 14.44], [4.91, 11.42, 14.44], [6.64, 10.78, 15.23], [7.08, 14.38, 15.23], [4.48, 7.82, 16.02], [3.03, 10.15, 16.02], [6.86, 12.58, 16.09], [4.19, 12.58, 16.81], [5.7, 10.15, 16.88], [1.81, 7.82, 16.88], [4.41, 14.38, 17.67], [3.97, 10.78, 17.67], [2.24, 11.42, 18.46], [6.14, 13.74, 18.46], [3.75, 8.99, 18.54], [6.43, 8.99, 19.25], [3.47, 13.74, 19.33], [4.91, 11.42, 19.33], [6.64, 10.78, 20.12], [7.08, 14.38, 20.12], [4.49, 7.82, 20.97], [3.05, 10.16, 20.89], [1.54, 12.58, 20.98], [4.27, 12.59, 21.67], [5.79, 10.1, 21.79], [1.8, 7.8, 21.77], [2.72, -0.0, 22.57], [4.07, 10.79, 22.51], [2.35, 11.46, 23.22], [6.24, 13.79, 23.33], [3.85, 9.0, 23.4], [6.67, 8.77, 24.3], [3.55, 13.82, 24.28], [5.08, 11.39, 24.14], [1.5, 10.68, 24.85], [6.18, 7.1, 25.33], [3.2, 9.97, 25.62], [1.9, 12.52, 25.59], [5.98, 9.94, 26.44], [1.71, 7.04, 46.71], [4.33, 9.95, 46.96], [5.42, 8.29, 46.29], [2.86, 6.15, 46.04], [3.96, 7.15, 45.29], [2.22, 5.26, 44.8], [5.81, 8.91, 44.33], [1.75, 9.66, 43.63], [4.35, 7.6, 43.2], [6.01, 6.2, 42.85], [2.53, 8.6, 42.66], [3.4, 6.19, 41.64], [5.42, 8.71, 41.57], [1.61, 7.24, 41.13], [4.3, 5.19, 40.72], [5.45, 6.05, 39.97], [3.97, 9.36, 39.53], [1.9, 7.88, 39.09], [3.05, 8.74, 38.34], [5.74, 6.7, 37.93], [1.94, 5.22, 37.49], [3.95, 7.75, 37.42], [4.79, 5.27, 36.41], [1.46, 7.8, 36.34], [3.0, 6.32, 35.9], [6.27, 9.06, 35.49], [2.07, 9.93, 34.74], [5.35, 8.44, 34.31], [3.28, 6.96, 33.87], [4.44, 7.82, 33.11], [1.78, 5.78, 32.7], [3.9, 9.09, 32.27], [5.34, 6.83, 32.19], [1.46, 9.21, 31.29], [2.75, 6.83, 30.98], [4.35, 5.38, 30.65], [2.25, 8.22, 30.26], [3.46, 8.95, 29.44], [1.0, 7.79, 29.28], [4.88, 5.76, 28.58], [5.82, 6.96, 28.01], [4.09, 9.94, 27.52], [4.91, 7.73, 26.88], [1.82, 6.54, 27.11], [1.13, 2.25, 46.71], [3.75, 5.16, 46.96], [4.84, 3.5, 46.29], [2.29, 1.36, 46.04], [3.39, 2.36, 45.29], [1.64, 0.47, 44.8], [5.23, 4.12, 44.33], [1.17, 4.86, 43.63], [3.78, 2.81, 43.2], [5.43, 1.4, 42.85], [1.95, 3.81, 42.66], [2.82, 1.4, 41.64], [4.84, 3.92, 41.57], [1.04, 2.44, 41.13], [3.72, 0.4, 40.72], [4.87, 1.26, 39.97], [3.39, 4.57, 39.53], [1.32, 3.09, 39.09], [2.48, 3.95, 38.34], [5.16, 1.9, 37.93], [1.36, 0.43, 37.49], [3.37, 2.95, 37.42], [4.21, 0.48, 36.41], [0.88, 3.0, 36.34], [2.42, 1.53, 35.9], [5.69, 4.27, 35.49], [1.5, 5.13, 34.74], [4.77, 3.65, 34.31], [2.71, 2.17, 33.87], [3.86, 3.03, 33.11], [1.2, 0.99, 32.7], [3.32, 4.3, 32.27], [4.76, 2.03, 32.19], [0.87, 4.38, 31.01], [2.23, 2.03, 30.99], [3.78, 0.5, 30.62], [1.69, 3.28, 30.11], [2.88, 4.13, 29.32], [0.74, 2.57, 28.95], [3.96, 1.1, 28.49], [5.19, 1.88, 27.77], [3.31, 4.82, 27.35], [4.61, 3.11, 26.84], [0.75, 0.82, 26.87], [2.29, 11.84, 46.71], [3.17, 0.36, 46.96], [6.0, 13.08, 46.29], [3.44, 10.94, 46.04], [4.54, 11.94, 45.29], [2.8, 10.05, 44.8], [6.39, 13.71, 44.33], [2.33, 14.45, 43.63], [4.93, 12.39, 43.2], [6.59, 10.99, 42.85], [3.11, 13.39, 42.66], [3.98, 10.98, 41.64], [6.0, 13.51, 41.57], [2.19, 12.03, 41.13], [4.88, 9.98, 40.72], [6.03, 10.85, 39.97], [4.54, 14.15, 39.53], [2.48, 12.67, 39.09], [3.63, 13.53, 38.34], [6.32, 11.49, 37.93], [2.52, 10.01, 37.49], [4.53, 12.54, 37.42], [5.36, 10.06, 36.41], [2.04, 12.59, 36.34], [3.58, 11.11, 35.9], [6.84, 13.85, 35.49], [0.92, 0.34, 34.74], [5.93, 13.23, 34.31], [3.86, 11.75, 33.87], [5.02, 12.61, 33.11], [2.36, 10.57, 32.7], [4.48, 13.88, 32.27], [5.92, 11.62, 32.19], [1.98, 14.01, 31.45], [3.26, 11.62, 30.99], [4.94, 10.19, 30.76], [2.7, 13.02, 30.38], [3.86, 13.8, 29.55], [6.66, 12.88, 29.46], [5.67, 10.51, 28.87], [6.49, 11.77, 28.23], [4.3, 14.1, 27.48], [5.36, 12.37, 27.24], [2.66, 11.45, 27.85]], "largest_force_eV_per_A": 0.042}, "notes_on_the_results": {"warnings": ["Alone, the slab of IrF₃ has states deep in its gap, as a face that isn't fully reconstructed does. Its bare levels, the dipole and the work may therefore be far from a real surface's, and so may the line-up where the crystals hardly bond.", "The joined cell has rearranged, moving an atom of F in IrF₃ by 2.8 Å and an atom of O in Lu₂Si₂O₇ by 1.4 Å, and another search could end elsewhere.", "Alone, the slab of IrF₃ has rearranged, moving an atom of F by 2.7 Å. Its bare levels are that slab's, and the work is measured against it."]}, "run_times": ["structure search with the learned potential PET-MAD and D3 (260 atoms): 1,382 s on 16 vCPUs (AMD EPYC).", "r²SCAN+rVV10 potentials and edges of a bulk crystal in our DFT code (8 atoms): 5 s on 16 vCPUs (AMD EPYC).", "HSE06 band edges of a bulk crystal in our DFT code (8 atoms): 9 s on 16 vCPUs (AMD EPYC).", "r²SCAN+rVV10 potentials and edges of a bulk crystal in our DFT code (11 atoms): 4 s on 16 vCPUs (AMD EPYC).", "HSE06 band edges of a bulk crystal in our DFT code (11 atoms): 17 s on 16 vCPUs (AMD EPYC).", "r²SCAN+rVV10 relaxation of a slab in our DFT code, 6 runs (132 to 260 atoms): 1,204 to 18,208 s each on 16 vCPUs (AMD EPYC, Intel Xeon).", "r²SCAN+rVV10 single point of a slab in our DFT code, 4 runs (132 to 260 atoms): 357 to 8,071 s each on 16 vCPUs (AMD EPYC, Intel Xeon).", "r²SCAN+rVV10 relaxation of a slab in our DFT code, 4 runs (128 atoms): 399 to 1,650 s each on 16 vCPUs (AMD EPYC, Intel Xeon).", "r²SCAN+rVV10 single point of a slab in our DFT code, 3 runs (128 atoms): 67 to 284 s each on 16 vCPUs (AMD EPYC, Intel Xeon)."]}